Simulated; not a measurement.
{"formula": "Ba10N5ICl4", "space_group": "R-3m", "property": "orbital make-up of the electronic states", "method": {"name": "r²SCAN+rVV10, with Löwdin's projections of the states", "program": "our DFT code", "known_error": "In our tests on 61 crystals, our DFT code and VASP agreed within 0.05 eV on a centre and 1 point on a share nine times in ten, but another choice of orbitals often changes a share by 10 to 60% of itself, and typically moves a centre by 0.1 eV, or by 0.3 for an early metal's d and 0.7 for a metal's p."}, "notes": ["Our DFT code projects the states on free atoms' orbitals, made orthogonal by Löwdin's method, and our own script averages over energy, so counts and shares are approximate.", "A shell's centre is the mean energy of the middle 80% of its filled states, over all its element's atoms, and its marks are the means around their 10% and 90% points. Its count includes its share of the bonds, so a formally empty shell has one too.", "What a shell has below the lowest energy that is counted, as in the 2s bands of N, O and F, is left out, so its count can be short.", "Energies are from the valence-band top, and states are counted down to −12 eV, or −17 for Ba 5p. A shell may have gaps between its marks, so its centre is a mean and needn't be a level. Weight in a distant band can pull a mark far out, and the centre too.", "The shares of the highest filled and the lowest empty state are means over any states that are degenerate with them. Those within 0.3 eV can differ, since a flatter band nearby can outweigh that state.", "The rest of the states lies in shells that aren't named, such as most elements' outer s, or in no orbital, as between the atoms. Most metals' empty p shells aren't projected on, so their neighbours' counts and shares take in part of that weight.", "The empty d shell of Ba is projected on for the shares, and not for the counts.", "The d shell of Ba is wide enough to take in part of the neighbours' states, so its weight in the filled states can be too high.", "These states are calculated without spin–orbit coupling, which would split Ba 5p and I 5p.", "The remaining notes are on the crystal's structure and ground state.", "The gap in r²SCAN+rVV10 is typically 20 to 30% too narrow, by our tests."], "values": {"filled_shells": {"Ba 5p": {"electrons_per_atom": 5.9, "centre_eV": -12.62, "lower_mark_eV": -13.7, "upper_mark_eV": -11.6}, "N 2p": {"electrons_per_atom": 4.8, "centre_eV": -0.49, "lower_mark_eV": -0.9, "upper_mark_eV": -0.2}, "I 5p": {"electrons_per_atom": 5.7, "centre_eV": -3.26, "lower_mark_eV": -4.1, "upper_mark_eV": -2.1}, "Cl 3p": {"electrons_per_atom": 5.7, "centre_eV": -4.79, "lower_mark_eV": -5.1, "upper_mark_eV": -4.4}}, "shares_within_0.3_eV_of_the_valence_band_top_percent": {"N 2p": 73, "Ba 5d": 18, "Cl 3p": 1, "the rest": 8}, "shares_within_0.3_eV_of_the_conduction_band_bottom_percent": {"Ba 5d": 95, "N 2p": 1, "the rest": 4}, "shares_of_the_highest_filled_state_percent": {"N 2p": 76, "Ba 5d": 12, "Cl 3p": 2, "I 5p": 1, "the rest": 8}, "shares_of_the_lowest_empty_state_percent": {"Ba 5d": 96, "the rest": 4}}, "structure": {"cell": {"a": 4.097, "c": 115.808}, "sites": [["Ba", "6c", 0, 0, 0.0526], ["Ba", "6c", 0, 0, 0.1431], ["Ba", "6c", 0, 0, 0.2554], ["Ba", "6c", 0, 0, 0.346], ["Ba", "6c", 0, 0, 0.4511], ["N", "3a", 0, 0, 0], ["N", "6c", 0, 0, 0.2029], ["N", "6c", 0, 0, 0.3986], ["I", "3b", 0, 0, 0.5], ["Cl", "6c", 0, 0, 0.0978], ["Cl", "6c", 0, 0, 0.3007]], "relaxed_in": "r²SCAN+rVV10", "starting_structure": "a guess, made by putting other elements into another crystal's structure, and relaxing or resizing it with learned potentials"}, "ground_state": {"method": "r²SCAN+rVV10", "program": "our DFT code", "energy_above_hull_meV_per_atom": 1, "magnetic_order": "none"}, "notes_on_the_results": {"notes": ["The highest energy at which Ba 5p holds most of the states is −11.98 eV, and the next band begins 1.35 eV above that."]}, "run_times": {"this_property": ["Our DFT code, r²SCAN+rVV10 single point with density of states, 2 runs (20 atoms, 7×7×7 k-mesh, 16×16×16 k-mesh for the density of states): 2.9 to 3.4 min each on 16 vCPUs (AMD EPYC).", "Of these, the runs added for the analysis of the shells (methods run: r²SCAN+rVV10) used 46 vCPU-minutes.", "Of these, the runs added for the analysis of the band edges (methods run: r²SCAN+rVV10) used 54 vCPU-minutes.", "A calculation may also rest on runs that weren't added for it."]}}